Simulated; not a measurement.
{"formula": "Ba2Ca2P2S", "space_group": "I4/mmm", "property": "band gap", "method": {"name": "HSE06, without phonons or spin–orbit coupling, but for the values that name the coupling", "program": "dft", "known_error": "In our tests on 150 semiconductors to which it gave 1 to 4 eV, HSE06 missed the measured gap by 0.3 eV on average, and was up to about 1 eV too narrow in ionic ones."}, "notes": ["HSE06's band edges were sought on its k-mesh, at points where the ground state's bands lie at or near their edges, and where its own levels pointed to a narrower gap. So a place that symmetry doesn't fix is usually taken from those bands, and is only rough.", "Coordinates of k are in the reciprocal axes of the conventional cell."], "values": {"band_gap_eV": 1.13, "gap_type": "indirect", "valence_top_at": "near k = (0.13, 0.04, 0)", "conduction_bottom_at": "zone-boundary point k = (0, 0, 1)", "least_direct_gap_eV": 1.19, "least_direct_gap_at": "zone-boundary point k = (0, 0, 1)", "band_gap_with_spin_orbit_eV": 1.13}, "structure": {"cell": {"a": 5.068, "c": 16.823}, "sites": [["Ba", "4e", 0, 0, 0.1817], ["Ca", "4c", 0, 0.5, 0], ["P", "4e", 0, 0, 0.3751], ["S", "2a", 0, 0, 0]], "relaxed_in": "r²SCAN+rVV10", "starting_structure": "a guess, made by putting other elements into a structure that a learned potential had relaxed, and scaling its cell"}, "ground_state": {"method": "r²SCAN+rVV10", "program": "dft", "energy_above_hull_meV_per_atom": 208, "band_gap_eV": 0.75, "magnetic_order": "none"}, "notes_on_the_results": {"notes": ["Spin–orbit coupling doesn't change the gap in r²SCAN on this structure, and so is taken not to change HSE06's."]}, "run_times": {"this_property": ["HSE06 single point with band energies (7 atoms, 64 k-points, bands at 2 k-points): 14 s on 16 vCPUs (AMD EPYC).", "r²SCAN single point, 2 runs (7 atoms): 8 s (75 k-points) and 10 s (243 k-points) on 4 vCPUs (AMD EPYC).", "r²SCAN single point with band energies, 2 runs (7 atoms, 100 k-points): 9 s (bands at 10 k-points) and 14 s (bands at 62 k-points) on 4 vCPUs (AMD EPYC).", "r²SCAN+SOC single point with band energies (7 atoms, 64 k-points, with a search for the band edges over many further k-points): 16 s on 16 vCPUs (AMD EPYC).", "Together these used 11 vCPU-minutes.", "Of these, the runs added for a study of the band edges with spin–orbit coupling (methods run: r²SCAN, r²SCAN+SOC) used 7.0 vCPU-minutes.", "A calculation may also rest on runs that weren't added for it."]}}